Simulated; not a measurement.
{"property": "segregation of a dopant, solute or vacancy to a planar fault", "host": "WSi2", "host_structure": "C11b", "fault": "stacking fault on (1 1 0), with a shift of 1/4[1 -1 1]", "guest": "Ta on a site of W", "series": ["Guests on sites of W at the stacking fault on (1 1 0), with a shift of 1/4[1 -1 1] in C11b WSi2"], "definition": "A segregation energy is that of the cell with the guest at a site, less that with it at the reference, 12.5 Å from the fault's middle. A negative one means that the fault binds the guest.", "method": "r²SCAN in our DFT code, with plane waves and PAW, in a fixed periodic cell of 132 sites, in which the faults lie 25 Å apart and the guest 9.0 Å from its images. The learned potential PET-MAD, which knows no charge, relaxed 15 starts, with the guest or its neighbours pushed off each site. r²SCAN relaxed every atom, from each ideal site, keeping each start's symmetry. The plane waves faded out smoothly about a cutoff of 330 eV, with Gaussian smearing of 0.2 eV, and energies are taken to zero width. It was relaxed on 3×3×1 k-points, and its energy is on 8×8×2. Our DFT code's search for lower electronic states ran on each final structure, on the coarser mesh, and included magnetic ones. PBEsol and RPBE repeated the main sites as single points on r²SCAN's structures, at 330 and 330 eV. The structures were scaled by 0.999 for PBEsol and 1.011 for RPBE, which brings the pure host to that functional's own volume. As one of a random few per cent, r²SCAN's single points were repeated in VASP 6.6.1, at 520 eV and from our DFT code's moments, on the coarser mesh and with our DFT code's change to the finer one added. There is no spin–orbit coupling, and no vibration or temperature. Neighbours are listed out to 3.15 Å, or to 1.22 times the nearest one's distance if that is more.", "known_errors": "These segregation energies haven't been checked against measurements. Wider or longer cells, or denser k-meshes, moved the energies of ten substitutional solutes in nonmagnetic elemental metals by 0.005 eV (5%) on average, and at most by 0.02. Larger cells weren't tried in compounds. A search with three times the starts and no symmetry changed one of 13 cases drawn at random, none of them an interstitial, by over 0.01 eV. That was Ni in TiN, by 0.06, which can leave its site in several directions. A metal's expansion is an estimate, corrected by the finer mesh's stress and a guessed stiffness, and can differ by 0.05 Å from its relaxed structure's.", "segregation_energy_on_the_site_nearest_the_fault's_middle_eV": {"r2SCAN": -0.076, "PBEsol": -0.069, "RPBE": -0.065, "r2SCAN in VASP": -0.077}, "agreement": "The methods agree on the sign. They span 0.012, or 17% of their mean size.", "lowest_site_near_the_fault": {"height_ang": -3.37, "segregation_energy_eV": {"r2SCAN": -0.113, "PBEsol": -0.108, "RPBE": -0.107, "r2SCAN in VASP": -0.115}}, "sites": [{"height_ang": -1.12, "segregation_energy_eV": {"r2SCAN": -0.076, "PBEsol": -0.069, "RPBE": -0.065, "r2SCAN in VASP": -0.077}, "r2SCAN": {"without_the_guest": {"neighbours_ang": "4 Si at 2.591, 2 Si at 2.602, 2 Si at 2.608, 2 Si at 2.636", "bader_charge_e": 0.06}, "neighbours_ang": "4 Si at 2.595, 2 Si at 2.611, 2 Si at 2.618, 2 Si at 2.641", "move_off_the_site_ang": 0.01, "bader_charge_e": 0.8, "segregation_on_the_coarser_mesh_eV": -0.094}}, {"height_ang": -3.37, "segregation_energy_eV": {"r2SCAN": -0.113, "PBEsol": -0.108, "RPBE": -0.107, "r2SCAN in VASP": -0.115}, "r2SCAN": {"without_the_guest": {"neighbours_ang": "8 Si at 2.611, 2 Si at 2.616", "bader_charge_e": 0.1}, "neighbours_ang": "3 Si at 2.611, 5 Si at 2.617, 2 Si at 2.630", "move_off_the_site_ang": 0.01, "bader_charge_e": 0.8, "segregation_on_the_coarser_mesh_eV": -0.125}}, {"height_ang": -5.64, "segregation_energy_eV": {"r2SCAN": -0.033}, "r2SCAN": {"without_the_guest": {"neighbours_ang": "2 Si at 2.604, 4 Si at 2.609, 4 Si at 2.617", "bader_charge_e": 0.08}, "neighbours_ang": "6 Si at 2.613, 2 Si at 2.616, 2 Si at 2.623", "move_off_the_site_ang": 0.0, "bader_charge_e": 0.8, "segregation_on_the_coarser_mesh_eV": -0.039}}, {"height_ang": -10.19, "segregation_energy_eV": {"r2SCAN": -0.001}, "r2SCAN": {"without_the_guest": {"neighbours_ang": "8 Si at 2.611, 2 Si at 2.613", "bader_charge_e": 0.08}, "neighbours_ang": "3 Si at 2.612, 7 Si at 2.617", "move_off_the_site_ang": 0.0, "bader_charge_e": 0.79, "segregation_on_the_coarser_mesh_eV": -0.002}}, {"height_ang": 12.46, "role": "the reference", "stands_at_eV": 0.0, "r2SCAN": {"without_the_guest": {"neighbours_ang": "10 Si at 2.611", "bader_charge_e": 0.08}, "neighbours_ang": "2 Si at 2.611, 8 Si at 2.617", "move_off_the_site_ang": 0.0, "bader_charge_e": 0.79}}], "relaxation_volume_at_the_reference_from_the_cell's_pressure_r2SCAN_ang3": 2.8, "clean_fault_r2SCAN": {"energy_mJ_per_m2": 518, "expansion_along_the_normal_ang": -0.06, "volume_for_each_site_ang3": 13.38}, "perfect_crystal_r2SCAN": {"space_group": "I4/mmm (139)", "unstrained_cell_to_which_the_indices_refer": {"a_ang": 3.211, "b_ang": 3.211, "c_ang": 7.804, "alpha": 90.0, "beta": 90.0, "gamma": 90.0}, "bulk_modulus_at_fixed_shape_and_sites_GPa": 237}, "structures_r2SCAN": {"about": "The atoms are those nearest the guest, in Å from it, with z along the fault's normal.", "cell_ang": [[9.029, 0.0, 0.0], [4.46, 7.85, 0.0], [-2.257, 0.0, 24.918]], "at_a_height_of_-1.12_ang": ["Ta 0.000 0.000 0.000", "Si 2.234 1.319 -0.009", "Si -2.234 -1.320 -0.008", "Si 0.031 -1.334 2.227", "Si -0.031 1.334 2.226", "Si -0.001 2.611 0.001", "Si 0.001 -2.611 0.001", "Si 1.115 0.652 -2.277", "Si -1.115 -0.653 -2.277", "Si -2.288 1.320 -0.004", "Si 2.288 -1.320 -0.004", "W 2.269 -0.003 2.240", "W -2.270 0.003 2.240", "W -1.145 1.964 -2.277", "W 1.144 -1.966 -2.277", "Si 2.258 2.606 2.223", "Si -2.259 -2.606 2.223", "Si -2.263 2.611 2.224", "Si 2.262 -2.611 2.224", "Si 1.118 3.274 -2.271", "Si -1.118 -3.275 -2.271", "Si -3.403 0.649 -2.273", "Si 3.403 -0.651 -2.273", "W -2.230 -3.925 -0.009", "W 4.515 0.000 -0.013", "W 3.378 1.966 -2.277", "W -3.378 -1.968 -2.277", "W 0.000 -0.001 -4.547", "Si 1.146 -0.650 4.486", "Si -1.147 0.651 4.486"], "at_the_reference": ["Ta 0.000 0.000 0.000", "Si -2.256 -1.313 0.000", "Si 2.256 1.313 0.000", "Si -0.028 2.616 0.000", "Si -2.260 1.317 0.000", "Si 2.260 -1.317 0.000", "Si 0.028 -2.616 0.000", "Si -1.115 -0.649 2.277", "Si -1.115 -0.649 -2.277", "Si 1.115 0.649 2.277", "Si 1.115 0.649 -2.277", "W -1.147 1.971 2.289", "W -1.147 1.971 -2.289", "W 1.147 -1.971 2.289", "W 1.147 -1.971 -2.289", "Si -3.401 0.649 2.271", "Si 1.116 3.277 2.271", "Si -3.401 0.649 -2.271", "Si 1.116 3.278 -2.271", "Si -1.116 -3.278 2.271", "Si 3.401 -0.649 2.271", "Si -1.116 -3.277 -2.271", "Si 3.401 -0.649 -2.271", "W 2.230 3.925 0.000", "W 4.514 0.000 0.000", "W -3.377 -1.966 2.284", "W -3.377 -1.965 -2.284", "W 3.377 1.965 2.284", "W 3.377 1.966 -2.284", "W -2.284 3.925 0.000"]}, "run_times": ["r²SCAN relaxation of the perfect crystal, in our DFT code (3 atoms): 45 s on 8 vCPUs (AMD EPYC).", "a search of a boundary's structures on the learned potential PET-MAD (33 atoms): 40 s on 16 vCPUs (Intel Xeon).", "r²SCAN relaxation of a fault, with single points of it and of the perfect crystal, in our DFT code (33 atoms): 418 s on 16 vCPUs (AMD EPYC).", "a search of a guest's sites and forms on the learned potential PET-MAD (132 atoms): 52 s on 16 vCPUs (Intel Xeon).", "r²SCAN runs of the wide cell without a guest, in our DFT code, 2 runs (132 atoms): 135 to 252 s each on 16 vCPUs (AMD EPYC).", "r²SCAN relaxation and single point of a guest at one site, in our DFT code, 5 runs (132 atoms): 642 to 7,233 s each on 16 vCPUs (AMD EPYC, Intel Xeon).", "PBEsol search for the perfect crystal's volume, in our DFT code (3 atoms): 11 s on 8 vCPUs (AMD EPYC).", "PBEsol single points on r²SCAN's structures, in our DFT code, 3 runs (132 atoms): 321 to 488 s each on 16 vCPUs (AMD EPYC, Intel Xeon).", "RPBE search for the perfect crystal's volume, in our DFT code (3 atoms): 21 s on 8 vCPUs (AMD EPYC).", "RPBE single points on r²SCAN's structures, in our DFT code, 3 runs (132 atoms): 369 to 607 s each on 16 vCPUs (Intel Xeon)."]}